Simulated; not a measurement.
{"reaction": "ZrCl4 + BBr3 → ZrBrCl3 + BBr2Cl", "what": "Exchange of ligands in the gas: Cl on Zr changes places with Br on the B of BBr3.", "about": "One reaction of two uncharged molecules in the gas. The first is a precursor for atomic layer or chemical vapour deposition, a fragment of one or the product of its earlier exchanges, and the other a co-reactant, etchant, by-product or radical that it may meet. Such reactions run where doses overlap, and are only analogues of those on a surface. The reaction was listed by rule, so the same pair may react faster in another way, and its molecules may never have been made. Each is taken as a monomer, though some, such as BH3 and many of Al's, dimerise. Formulas show which atoms are joined, and no multiple bonds.", "method": {"program": "PySCF 2.15.1, in Gaussian basis sets with density fitting. Elements beyond Kr have scalar-relativistic core potentials, and lighter ones no relativity.", "search": "The learned potential OrbMol-v2 searched each molecule's shapes, conformers and spins. It sought the path from random guesses with the bonds half made, and by drawing the free molecules together, and followed each saddle down on both sides. Isomers of one complex are taken to interconvert freely.", "structures": "The lowest few forms of each molecule and the lowest path's saddles were relaxed in ωB97X-D3(BJ), in def2-TZVP with def2-SVP on C and H. So were that path's intermediates, and the reactants' complex and the deepest one where the potential binds them by over 34 kJ/mol, in one whole spin. That functional also gave the harmonic vibrations (by finite differences), the dipoles, the Mayer bond orders and the Hirshfeld charges, whose free atoms are spherical, spin-restricted Hartree–Fock ones.", "energies": "Single points on those structures in def2-TZVPD, with no counterpoise correction. ωB97M-V is the main method, and each molecule has the spin that is lowest in it. Open shells are unrestricted, and so is a singlet saddle, pair's complex or molecule with a partly filled d shell, where ωB97X-D3(BJ) finds that lower. Those states were tested for stability only in that functional, from which the others start. The d⁰ molecules of Cr, Ru and Os were tested too, unless a doubt says otherwise, but are taken as open shells only where all four functionals prefer that by 8 kJ/mol or more, since exact exchange favours it. Other singlet molecules are restricted and untested. r²SCAN has no exact exchange, and usually puts barriers too low. Spin–orbit coupling is left out, but for the levels of free O, OH and halogen atoms, which are from separate first-order PBE0 runs in our DFT code.", "CCSD(T)": "On restricted Hartree–Fock orbitals with a frozen core, in def2-TZVPP, plus MP2's change on going to def2-QZVPP. It isn't extrapolated to a complete basis. Transition metals' outer s and p shells, and the d shells of Ga to Br and In to I, are correlated in these valence bases with no counterpoise correction, which overbinds their saddles and complexes (by up to 26 kJ/mol, or 39%, in a few tests in MP2).", "thermal_terms": "Ideal gases at 1 bar, of rigid rotors with unscaled harmonic vibrations, each in one conformer. The entropy of modes under about 100 cm⁻¹ is damped by Grimme's formula. All the methods share these terms.", "rates": "Transition-state theory from the free reactants over each saddle, with Eckart's tunnelling. That is in series with their meeting, as hard spheres 5 Å across, and with the products' parting, by detailed balance with such a meeting (or for a single product, with its falling apart at kT/h). They're forward rates, in the limit of high pressure, with any complex in a steady state. An error of 10 kJ/mol changes one eightfold at 300 °C. The shared entropies' error can be tenfold too, and isn't in the spread."}, "known_errors": ["Against measurements on small molecules, ωB97M-V missed three of our five marks. Its reaction enthalpies are off by 7 kJ/mol on average (8%) in 27 cases with no transition metal, which passed, and by 20 (24%) in 14 with one, which missed. Its 16 rates of abstraction are off threefold on average, which passed. Its 12 other rates are off twentyfold, and their changes between like cases by 106%, which missed. The worst are its only two of transition metals: Ti(NMe2)4 with NH3 is ten million times too slow, for no known reason, and Fe(CO)4 with H2, which changes spin, 20,000 times too fast. Its 20 activation energies are off by 7 kJ/mol (42%), which missed. In that order CCSD(T), which lacks that Ti case, is off by 6%, 16%, elevenfold, eightfold and 21%. Four more cases have no calculated rate. Nearly all the rates are of silanes and germanes, and none is of Mo, W, Ru, Rh or Ir, nor of an exchange between centres, a silylation, an addition to an oxo or a transfer of O.", "In 47 random cases with a rate, most of them small, a separate search from other random starts gave one over ten times higher in 1 (2%), by 300,000 times, and over ten times lower in 2.", "DFT refines only the potential's lowest saddle for a stage, unless that fails. "], "molecules": {"ZrCl4": {"spin": "singlet", "reacting_bonds": ["Zr–Cl 2.31 Å, order 1.12"], "charges_e": ["Zr +0.63"], "dipole_D": 0.01, "symmetry_number": 12}, "BBr3": {"spin": "singlet", "reacting_bonds": ["B–Br 1.89 Å, order 1.38"], "charges_e": ["B +0.09"], "dipole_D": 0.0, "symmetry_number": 6}, "ZrBrCl3": {"spin": "singlet", "reacting_bonds": ["Zr–Br 2.46 Å, order 1.12"], "charges_e": ["Zr +0.60"], "dipole_D": 0.12, "symmetry_number": 3}, "BBr2Cl": {"spin": "singlet", "reacting_bonds": ["B–Cl 1.73 Å, order 1.36"], "charges_e": ["B +0.11"], "dipole_D": 0.04, "symmetry_number": 2}}, "reaction_enthalpy_at_298_K_kJ_mol": {"ωB97M-V": -10.3, "PW6B95-D3(BJ)": -11.3, "PBE0-D3(BJ)": -10.7, "r²SCAN-D4": -10.2, "CCSD(T)": -10.1, "range": "1.2 kJ/mol, 11% of their mean size", "signs": "agree"}, "of_which_zero_point_kJ_mol": 0.6, "reaction_entropy_at_298_K_J_mol_K": 18.3, "ωB97M-V_reaction_free_energy_at_1_bar_kJ_mol": {"100 °C": -17.0, "200 °C": -18.7, "300 °C": -20.3, "400 °C": -21.9}, "paths": [{"whole_spin": "singlet", "tries": 192, "path": "The lowest found. A lower one may exist.", "stages": [{"saddle_between": "the reactants' complex and an intermediate with both the old and the new bonds, by descents in DFT", "imaginary_mode_cm-1": "166i", "enthalpy_over_the_free_reactants_at_298_K_kJ_mol": {"ωB97M-V": 7.3, "PW6B95-D3(BJ)": 6.9, "PBE0-D3(BJ)": 5.8, "r²SCAN-D4": 13.3, "CCSD(T)": 7.0, "range": "7.5 kJ/mol, 93% of their mean size", "signs": "agree"}, "of_which_zero_point_kJ_mol": 0.5, "entropy_at_298_K_J_mol_K": -160.2, "parting": ["Zr–Cl 2.42 Å, order 0.86", "B–Br 1.98 Å, order 1.01"], "forming": ["Zr–Br 2.88 Å, order 0.40", "B–Cl 2.44 Å, order 0.32"], "charge_on_the_first_reactants_atoms_e": -0.06, "structure_Å": "Zr 0.00 0.00 0.00; Cl 0.32 1.31 1.88; Cl -2.27 -0.22 -0.78; Cl 1.61 -1.66 -0.24; Cl 0.64 1.44 -1.70; Br -4.27 -2.50 0.68; B -3.00 -1.24 1.31; Br -1.20 -1.95 1.74; Br -3.54 0.30 2.29"}, {"saddle_between": "an intermediate with both the old and the new bonds and the products' complex, by descents in DFT", "imaginary_mode_cm-1": "32i", "enthalpy_over_the_free_reactants_at_298_K_kJ_mol": {"ωB97M-V": -3.9, "PW6B95-D3(BJ)": -5.9, "PBE0-D3(BJ)": -9.2, "r²SCAN-D4": 3.8, "CCSD(T)": -6.4, "range": "13.0 kJ/mol, of values near zero", "signs": "differ"}, "of_which_zero_point_kJ_mol": 2.1, "entropy_at_298_K_J_mol_K": -174.5, "parting": ["Zr–Cl 3.72 Å, order 0.06", "B–Br 2.11 Å, order 0.78"], "forming": ["Zr–Br 2.69 Å, order 0.64", "B–Cl 1.79 Å, order 1.26"], "other_bonds_between_the_two": ["Zr–Br 2.74 Å, order 0.56"], "charge_on_the_first_reactants_atoms_e": -0.03, "structure_Å": "Zr 0.00 0.00 0.00; Cl -0.57 2.23 0.17; Cl -3.71 0.10 -0.35; Cl 1.76 -0.43 1.41; Cl 1.06 -0.06 -2.06; Br -1.48 -2.03 -0.95; B -2.95 -1.34 0.39; Br -4.12 -2.79 0.92; Br -1.74 -0.74 1.98"}], "lowest_complexes_found": [{"what": "an intermediate with both the old and the new bonds", "enthalpy_over_the_free_reactants_at_298_K_kJ_mol": {"ωB97M-V": -25.0, "PW6B95-D3(BJ)": -28.8, "PBE0-D3(BJ)": -25.8, "r²SCAN-D4": -10.7, "range": "18.1 kJ/mol, 80% of their mean size", "signs": "agree"}, "entropy_at_298_K_J_mol_K": -170.3, "parting": ["Zr–Cl 2.70 Å, order 0.43", "B–Br 2.05 Å, order 0.92"], "forming": ["Zr–Br 2.80 Å, order 0.48", "B–Cl 1.87 Å, order 0.96"], "other_bonds_between_the_two": ["Zr–Br 2.80 Å, order 0.48"], "charge_on_the_first_reactants_atoms_e": -0.03}]}], "rates": {"°C": [100, 200, 300, 400], "log10_rate_constant_cm3_per_molecule_and_s": {"ωB97M-V": [-16.0, -15.7, -15.6, -15.4], "PW6B95-D3(BJ)": [-15.9, -15.7, -15.5, -15.4], "PBE0-D3(BJ)": [-15.7, -15.5, -15.4, -15.2], "r²SCAN-D4": [-16.9, -16.4, -16.2, -15.9], "CCSD(T)": [-15.9, -15.7, -15.5, -15.4], "range": [1.2, 0.9, 0.8, 0.7]}, "ωB97M-V_log10_chance_per_collision": [-6.3, -6.1, -6.0, -5.9], "ωB97M-V_limited_at_300_°C_by": "a saddle", "ωB97M-V_tunnelling_factor_at_the_highest_saddle": [1.0, 1.0, 1.0, 1.0]}, "run_times": ["search over shapes, conformers and spins, with the learned potential OrbMol-v2, 4 runs (4 to 5 atoms): 12 to 15 s each on 4 vCPUs (AMD EPYC, Intel Xeon).", "ωB97X-D3(BJ) relaxations and vibrations, and single points in four functionals, in PySCF, 4 runs (4 to 5 atoms): 113 to 164 s each on 8 vCPUs (AMD EPYC).", "search for a reaction's path, with the learned potential OrbMol-v2, 2 runs (9 atoms): 183 to 250 s each on 16 vCPUs (AMD EPYC, Intel Xeon).", "ωB97X-D3(BJ) saddle search and vibrations, and single points in four functionals, in PySCF, 2 runs (9 atoms): 4,202 to 7,417 s each on 16 vCPUs (AMD EPYC).", "ωB97X-D3(BJ) relaxation of a complex, its vibrations, and single points in four functionals, in PySCF (9 atoms): 1,842 s on 16 vCPUs (AMD EPYC).", "CCSD(T) in a triple-zeta basis, and MP2 in that and a quadruple-zeta one, in PySCF, 2 runs (9 atoms): 4,448 to 4,767 s each on 32 vCPUs (Intel Xeon).", "CCSD(T) in a triple-zeta basis, and MP2 in that and a quadruple-zeta one, in PySCF, 4 runs (4 to 5 atoms): 172 to 569 s each on 8 vCPUs (AMD EPYC, Intel Xeon)."]}